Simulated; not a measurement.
{"material": "Fm-3m Au(110) on F-43m InP(110)", "family": "metals on semiconductors and insulators", "design": {"substrate": "InP", "film": "Au", "fit": 1}, "method": "One abrupt interface between two stoichiometric slabs in vacuum, at 0 K, with the film strained to the substrate. Indices are on the axes of each space group's standard setting. Each crystal was relaxed beforehand in r²SCAN+rVV10 in VASP. The learned potential PET-MAD ranked its faces and endings, and with D3 chose the arrangement, and but for magnetic metals and some other magnets set the film's thinning and inner displacements and each slab's far face, which DFT holds as they are. r²SCAN+rVV10 in our DFT code (PAW, 480 eV, dipole correction) relaxed up to 6 Å on each side of the interface, and the same atoms of each slab alone, for up to three pairs of endings. The values are those of the pair with the highest work of separation less the cost of its two cuts, which is the potential's less what the bare slabs gain in DFT. Band edges are those of the unstrained bulk crystals in HSE06, plus any spin–orbit shift from r²SCAN in VASP, lined up by the atoms' potentials in each slab's middle, and followed to the interface along any field there.", "check_against_measurements": {"summary": "The barriers were compared with published measurements on 249 pairs, whatever face was measured and with a pair's two barriers related by its measured gap, and were 0.45 eV off for electrons and 0.53 for holes (root mean square), with the largest misses on wide gaps. Their differences between two substrates under one metal beat predicting none, though for electrons only narrowly without the gaps of over 5 eV, but those between two metals on one substrate didn't: they were 0.44 eV off against 0.38, though 70% of those measured at 0.2 eV or more had the right sign. The works were compared with those of 62 pairs, mostly from liquid drops on ceramics or glass and then raised by 28% (the median by which the solid metals' calculated surface energies exceed their liquids' measured surface tensions), and were 0.76 J/m² too high on average, most of all on nitrides, SiC and diamond, and their differences were worse than predicting none (1.04 against 0.54 J/m²). The dipole is unchecked. Where two metals' barriers were calculated to differ by 0.65 eV or more, the measured difference was typically a third of that, so a ranking of metals is the calculation's, and may not hold in real contacts. The 25 electron barriers that were calculated at 0.6 eV or less, with 1.5 eV or more for holes, were 0.5 eV too low on average. About a fifth of the library was added after this comparison: most of its magnets, ordered alloys and semimetals, every crystal of over 24 atoms, and those with Pr, Nd or a noble gas. Eleven electron barriers with those metals, seven of them Cr's, were then 0.77 eV off, or 0.43 without Cr on BN, which was 2.2 eV too low. Three more were stopped unfinished.", "properties": {"electron barrier": {"bar": "missed, with an error in a change of substrate of 0.63 eV, against a bar of 0.40 and 1.31 for predicting no change", "least_change_taken_as_resolved": "0.65 eV"}, "hole barrier": {"bar": "missed, with an error in a change of substrate of 0.80 eV, against a bar of 0.40 and 1.71 for predicting no change", "least_change_taken_as_resolved": "0.8 eV"}}, "failed": {"a barrier's change between two metals on one substrate": "an error of 0.44 eV, against a bar of 0.40 and 0.38 for predicting no change", "work of separation": "an error in a change of 1.04 J/m², against a bar of 0.45 and 0.54 for predicting no change"}}, "known_limit": "Against measurements of liquid metals on crystals with a gap, this method's works of separation did worse than predicting no change. They are those of ideal, clean faces, and can be many times the measured ones, above all on diamond, SiC and nitrides. Our DFT code often warns that a k-mesh, which is shifted off Γ, lacks the crystal's symmetry. For 107 bulk crystals with that warning, the HSE06 gaps were within 0.1 eV of VASP's. Its effect on the slabs is untested.", "warnings": ["Nothing tests how far the two crystals would react in time, or whether this interface could be grown. Other faces, endings or oxygen contents can give very different values."], "substrate": {"formula": "InP", "space_group": "F-43m", "lattice_lengths_A": [5.886, 5.886, 5.886], "face": "(110)", "cells_in_the_ending": 1, "outer_planes_before_relaxing": "InP, InP at 2.1 Å", "on_the_relaxed_bare_face": "each element's outermost atom lies at a depth of 0.0 Å for P and 0.7 Å for In", "hse06_gap_eV": 1.38, "r2scan_rvv10_gap_without_spin_orbit_coupling_eV": 1.06, "spin_orbit_coupling_included": true, "bare_ionisation_energy_eV": 5.61, "bare_electron_affinity_eV": 4.23}, "film": {"formula": "Au", "space_group": "Fm-3m", "lattice_lengths_A": [4.112, 4.112, 4.112], "face": "(110)", "cells_in_the_ending": 1, "outer_planes_before_relaxing": "Au, Au at 1.5 Å, Au at 2.9 Å", "note": "The lattice lengths are the unstrained crystal's, and the bare levels the strained film's.", "bare_work_function_eV": 5.03}, "fit": "2 cells of Au(110) on 1 of InP(110), with [001] along [1-10], in 24.5 Å² and 38 atoms; the film is strained by +1.2% and +1.2% in the plane and −1.5% along its normal", "values": {"electron_barrier_eV": 0.39, "hole_barrier_eV": 0.99, "work_of_separation_J_per_m2": 1.58, "shortest_distance_across_A": 2.34, "interface_dipole_eV": 0.41}, "standard_errors": {}, "definitions": {"electron_barrier_eV": "The substrate's conduction edge less the Fermi level.", "hole_barrier_eV": "The Fermi level less the substrate's valence edge.", "work_of_separation_J_per_m2": "The energy to part the interface into two relaxed slabs, with the film still strained.", "shortest_distance_across_A": "The shortest distance between an atom of the substrate and one of the film.", "interface_dipole_eV": "How far joining raises the film's levels against the substrate's, from where a common vacuum level puts them."}, "search": ["the learned potential PET-MAD, with D3's dispersion, relaxed 32 placings, and has a work of separation of 1.54 J/m² for this one", "InP ends, before relaxing and in one cell of its face, in InP, InP at 2.1 Å"], "other_endings": [], "bonding": "shortest distance across 2.34 Å (Au–P, the film's atom first); contacts within 1.17 times their covalent radii and 0.7 Å of both atoms' shortest: Au–P 8.2 per nm² at 2.34–2.71 Å, Au–In 8.2 per nm² at 2.84 Å", "structure": {"cell_A": [[4.162, 0.0, 0.0], [0.0, 5.886, 0.0], [0.0, 0.0, 46.08]], "symbols": "In P In P In P In P In P In P In P In P In P In P In P Au Au Au Au Au Au Au Au Au Au Au Au Au Au Au Au", "substrate_atoms": 22, "positions_from_the_learned_potential_A": [[4.16, 5.47, 7.26], [2.08, 4.23, 6.6], [2.08, 2.93, 8.82], [0.0, 1.47, 8.92], [0.0, 5.87, 11.02], [2.08, 4.38, 10.96], [2.08, 2.94, 13.06], [0.0, 1.47, 13.06], [0.0, 0.0, 15.14], [2.08, 4.41, 15.14], [2.08, 2.94, 17.23], [0.0, 1.47, 17.23], [0.0, 0.0, 19.31], [2.08, 4.41, 19.31], [2.08, 2.94, 21.39], [0.0, 1.47, 21.39], [4.16, 0.01, 23.47], [2.08, 4.43, 23.45], [2.08, 2.93, 25.5], [4.16, 1.47, 25.57], [4.15, 5.85, 27.61], [2.07, 4.31, 27.63], [4.15, 4.44, 39.48], [2.06, 2.97, 38.27], [4.14, 4.44, 36.68], [2.06, 2.97, 35.31], [4.15, 4.45, 33.86], [2.07, 2.98, 32.4], [4.15, 4.5, 30.98], [2.06, 3.01, 29.58], [4.15, 1.5, 39.48], [2.06, 0.02, 38.27], [4.14, 1.5, 36.68], [2.06, 0.03, 35.31], [4.15, 1.51, 33.85], [2.07, 0.05, 32.42], [4.15, 1.55, 30.92], [2.06, 0.21, 29.56]], "relaxed_positions_A": [[4.16, 5.47, 7.26], [2.08, 4.23, 6.6], [2.08, 2.93, 8.82], [0.0, 1.47, 8.92], [0.0, 5.87, 11.02], [2.08, 4.38, 10.96], [2.08, 2.94, 13.06], [0.0, 1.47, 13.06], [0.0, 0.0, 15.14], [2.08, 4.41, 15.14], [2.08, 2.94, 17.23], [0.0, 1.47, 17.23], [0.0, 0.0, 19.31], [2.08, 4.41, 19.31], [2.08, 2.94, 21.39], [0.0, 1.47, 21.39], [4.16, 0.0, 23.49], [2.08, 4.42, 23.45], [2.08, 2.9, 25.49], [4.16, 1.45, 25.6], [4.15, 5.86, 27.7], [2.07, 4.35, 27.58], [4.15, 4.44, 39.44], [2.07, 2.96, 38.24], [4.15, 4.44, 36.65], [2.07, 2.97, 35.27], [4.15, 4.42, 33.81], [2.07, 2.99, 32.36], [4.15, 4.57, 30.91], [2.07, 3.06, 29.54], [4.15, 1.49, 39.44], [2.07, 0.02, 38.24], [4.15, 1.5, 36.65], [2.07, 0.03, 35.27], [4.15, 1.52, 33.81], [2.07, 0.05, 32.46], [4.15, 1.62, 30.9], [2.07, 0.26, 29.61]], "largest_force_eV_per_A": 0.015}, "run_times": ["structure search with the learned potential PET-MAD and D3 (38 atoms): 76 s on 16 vCPUs (AMD EPYC).", "r²SCAN+rVV10 potentials and edges of a bulk crystal in our DFT code (2 atoms): 13 s on 16 vCPUs (Intel Xeon).", "HSE06 band edges of a bulk crystal in our DFT code (2 atoms): 19 s on 16 vCPUs (Intel Xeon).", "r²SCAN+rVV10 relaxation of a slab in our DFT code, 3 runs (16 to 38 atoms): 14 to 82 s each on 16 vCPUs (AMD EPYC).", "r²SCAN+rVV10 single point of a slab in our DFT code, 3 runs (16 to 38 atoms): 30 to 106 s each on 16 vCPUs (Intel Xeon)."]}